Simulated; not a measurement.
{"reaction": "MoO2Br2 + SiCl2 → MoO2(SiBrCl2)Br", "what": "Insertion in the gas: SiCl2 inserts into the Mo–Br bond.", "about": "One reaction of two uncharged molecules in the gas. The first is a precursor for atomic layer or chemical vapour deposition, a fragment of one or the product of its earlier exchanges, and the other a co-reactant, etchant, by-product or radical that it may meet. Such reactions run where doses overlap, and are only analogues of those on a surface. The reaction was listed by rule, so the same pair may react faster in another way, and its molecules may never have been made. Each is taken as a monomer, though some, such as BH3 and many of Al's, dimerise. Formulas show which atoms are joined, and no multiple bonds.", "method": {"program": "PySCF 2.15.1, in Gaussian basis sets with density fitting. Elements beyond Kr have scalar-relativistic core potentials, and lighter ones no relativity.", "search": "The learned potential OrbMol-v2 searched each molecule's shapes, conformers and spins. It sought the path from random guesses with the bonds half made, and by drawing the free molecules together, and followed each saddle down on both sides. Isomers of one complex are taken to interconvert freely.", "structures": "The lowest few forms of each molecule and the lowest path's saddles were relaxed in ωB97X-D3(BJ), in def2-TZVP with def2-SVP on C and H. So were that path's intermediates, and the reactants' complex and the deepest one where the potential binds them by over 34 kJ/mol, in one whole spin. That functional also gave the harmonic vibrations (by finite differences), the dipoles, the Mayer bond orders and the Hirshfeld charges, whose free atoms are spherical, spin-restricted Hartree–Fock ones.", "energies": "Single points on those structures in def2-TZVPD, with no counterpoise correction. ωB97M-V is the main method, and each molecule has the spin that is lowest in it. Open shells are unrestricted, and so is a singlet saddle, pair's complex or molecule with a partly filled d shell, where ωB97X-D3(BJ) finds that lower. Those states were tested for stability only in that functional, from which the others start. The d⁰ molecules of Cr, Ru and Os were tested too, unless a doubt says otherwise, but are taken as open shells only where all four functionals prefer that by 8 kJ/mol or more, since exact exchange favours it. Other singlet molecules are restricted and untested. r²SCAN has no exact exchange, and usually puts barriers too low. Spin–orbit coupling is left out, but for the levels of free O, OH and halogen atoms, which are from separate first-order PBE0 runs in our DFT code.", "CCSD(T)": "On restricted Hartree–Fock orbitals with a frozen core, in def2-TZVPP, plus MP2's change on going to def2-QZVPP. It isn't extrapolated to a complete basis. Transition metals' outer s and p shells, and the d shells of Ga to Br and In to I, are correlated in these valence bases with no counterpoise correction, which overbinds their saddles and complexes (by up to 26 kJ/mol, or 39%, in a few tests in MP2).", "thermal_terms": "Ideal gases at 1 bar, of rigid rotors with unscaled harmonic vibrations, each in one conformer. The entropy of modes under about 100 cm⁻¹ is damped by Grimme's formula. All the methods share these terms.", "rates": "Transition-state theory from the free reactants over each saddle, with Eckart's tunnelling. That is in series with their meeting, as hard spheres 5 Å across, and with the products' parting, by detailed balance with such a meeting (or for a single product, with its falling apart at kT/h). They're forward rates, in the limit of high pressure, with any complex in a steady state. An error of 10 kJ/mol changes one eightfold at 300 °C. The shared entropies' error can be tenfold too, and isn't in the spread."}, "known_errors": ["Against measurements on small molecules, ωB97M-V missed three of our five marks. Its reaction enthalpies are off by 7 kJ/mol on average (8%) in 27 cases with no transition metal, which passed, and by 20 (24%) in 14 with one, which missed. Its 16 rates of abstraction are off threefold on average, which passed. Its 12 other rates are off twentyfold, and their changes between like cases by 106%, which missed. The worst are its only two of transition metals: Ti(NMe2)4 with NH3 is ten million times too slow, for no known reason, and Fe(CO)4 with H2, which changes spin, 20,000 times too fast. Its 20 activation energies are off by 7 kJ/mol (42%), which missed. In that order CCSD(T), which lacks that Ti case, is off by 6%, 16%, elevenfold, eightfold and 21%. Four more cases have no calculated rate. Nearly all the rates are of silanes and germanes, and none is of Mo, W, Ru, Rh or Ir, nor of an exchange between centres, a silylation, an addition to an oxo or a transfer of O.", "In 47 random cases with a rate, most of them small, a separate search from other random starts gave one over ten times higher in 1 (2%), by 300,000 times, and over ten times lower in 2.", "DFT refines only the potential's lowest saddle for a stage, unless that fails. "], "molecules": {"MoO2Br2": {"spin": "singlet", "reacting_bonds": ["Mo–Br 2.38 Å, order 1.03"], "charges_e": ["Mo +0.83"], "dipole_D": 1.25, "symmetry_number": 2}, "SiCl2": {"spin": "singlet", "dipole_D": 0.89, "symmetry_number": 2}, "MoO2(SiBrCl2)Br": {"spin": "singlet", "reacting_bonds": ["Mo–Si 2.53 Å, order 0.89", "Si–Br 2.19 Å, order 1.20"], "charges_e": ["Mo +0.74", "Si +0.18"], "dipole_D": 1.34, "symmetry_number": 1}}, "the_parted_bond_in_the_product": "Mo–Br 3.77 Å, order 0.06", "reaction_enthalpy_at_298_K_kJ_mol": {"ωB97M-V": -103.9, "PW6B95-D3(BJ)": -106.9, "PBE0-D3(BJ)": -121.3, "r²SCAN-D4": -112.8, "CCSD(T)": -107.2, "range": "17.4 kJ/mol, 16% of their mean size", "signs": "agree"}, "of_which_zero_point_kJ_mol": 4.8, "reaction_entropy_at_298_K_J_mol_K": -160.0, "ωB97M-V_reaction_free_energy_at_1_bar_kJ_mol": {"100 °C": -43.0, "200 °C": -25.4, "300 °C": -7.8, "400 °C": 9.8}, "paths": [{"whole_spin": "singlet", "tries": 64, "path": "The lowest found. A lower one may exist.", "stages": [{"no_barrier": "On the potential the free reactants can fall together into the product with no barrier. ωB97X-D3(BJ) single points at 20 places on that approach, from +0 to -143 kJ/mol over those molecules in their lowest spins, show none over 4 kJ/mol, though one between two of them wouldn't show, and that functional and basis tend to bind more than ωB97M-V does."}]}], "rates": {"no_saddle": "The methods enter only by the reaction's free energy, so their agreement says nothing of the rate's error.", "°C": [100, 200, 300, 400], "log10_rate_constant_cm3_per_molecule_and_s": {"hard spheres": [-9.6, -9.5, -9.5, -9.5]}, "ωB97M-V_log10_chance_per_collision": [0.0, 0.0, 0.0, 0.0], "ωB97M-V_limited_at_300_°C_by": "the reactants' meeting, so this is only a ceiling, and the need to line up can make the real rate far lower"}, "doubts": ["A single product has to lose its energy in collisions, so at a reactor's low pressure the rate can be far lower, or the product may fall apart in another way.", "Some of these results are doubtful; see the notes after them."], "notes_on_the_results": {"doubts": ["In ωB97X-D3(BJ) MoO2(SiBrCl2)Br has a singlet form at least 37 kJ/mol lower, in which a new Si–O bond has formed, so it may not last."]}, "run_times": ["search over shapes, conformers and spins, with the learned potential OrbMol-v2, 3 runs (3 to 8 atoms): 10 to 21 s each on 4 vCPUs (AMD EPYC).", "ωB97X-D3(BJ) relaxations and vibrations, and single points in four functionals, in PySCF (5 atoms): 280 s on 8 vCPUs (AMD EPYC).", "ωB97X-D3(BJ) relaxations and vibrations, and single points in four functionals, in PySCF (3 atoms): 74 s on 4 vCPUs (AMD EPYC).", "ωB97X-D3(BJ) relaxations and vibrations, and single points in four functionals, in PySCF (8 atoms): 1,274 s on 16 vCPUs (AMD EPYC).", "search for a reaction's path, with the learned potential OrbMol-v2 (8 atoms): 118 s on 16 vCPUs (AMD EPYC).", "ωB97X-D3(BJ) single points along a path, in PySCF (8 atoms): 336 s on 16 vCPUs (AMD EPYC).", "ωB97X-D3(BJ) relaxation of a complex, in PySCF (8 atoms): 782 s on 16 vCPUs (Intel Xeon).", "CCSD(T) in a triple-zeta basis, and MP2 in that and a quadruple-zeta one, in PySCF (5 atoms): 796 s on 8 vCPUs (AMD EPYC).", "CCSD(T) in a triple-zeta basis, and MP2 in that and a quadruple-zeta one, in PySCF (3 atoms): 32 s on 4 vCPUs (AMD EPYC).", "CCSD(T) in a triple-zeta basis, and MP2 in that and a quadruple-zeta one, in PySCF (8 atoms): 2,380 s on 32 vCPUs (AMD EPYC)."]}